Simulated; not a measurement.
{"formula": "La5InSn2", "space_group": "I4/mcm", "property": "electron–phonon coupling and superconductivity", "method": {"name": "An attempt at harmonic phonons and their coupling to the electrons by linear response in r²SCAN, without spin–orbit coupling", "program": "dft", "known_error": "In our tests, several metals that have been made had an imaginary phonon in PBEsol, and of the 48 that didn't, three had one in r²SCAN."}, "notes": ["The run wasn't on the structure given, but on the one to which it relaxes again in r²SCAN without moments.", "The remaining notes are on the crystal's structure and ground state.", "r²SCAN can give a metal moments that are too large, or that the real one lacks, and can choose the wrong order."], "caution": "The crystal's structure or ground state is in some doubt; see the notes after the results.", "structure": {"cell": {"a": 12.853, "c": 6.41}, "sites": [["La", "4b", 0, 0.5, 0.25], ["La", "16k", 0.0864, 0.2191, 0], ["In", "4a", 0, 0, 0.25], ["Sn", "8h", 0.1598, 0.6598, 0]], "relaxed_in": "r²SCAN", "starting_structure": "a guess, made by putting other elements into another crystal's structure, and relaxing or resizing it with learned potentials"}, "values": {"electron_phonon_coupling_lambda": null, "superconducting_temperature_K": null}, "ground_state": {"method": "r²SCAN", "program": "dft", "energy_above_hull_meV_per_atom": 0, "magnetic_order": "ferromagnetic", "kind_of_order_is_decided_in_this_method": false}, "notes_on_the_results": {"notes": ["No value is given. The ground state has moments, which a run in PBEsol didn't keep, and this calculation is of the crystal without them.", "In r²SCAN it has an imaginary harmonic phonon, of 5.4i meV at Γ. The crystal may distort, or be held by its atoms' own motion, or the functional may be wrong. In that phonon, La has 87% of the atoms' mean square displacement and Sn 13%. That displacement is 73% along c and 27% in the plane of a and b. Of the mean square motion between La and its nearest neighbours (La, Sn and In), 55% is along the bonds and the rest across them.", "The remaining notes are on the crystal's structure and ground state.", "Learned potentials relaxed some other structures of this formula and put them higher, and DFT didn't calculate them, so one may still be lower.", "The magnetic order is undecided, since the lowest states are too close to rank with confidence."]}, "run_times": {"this_property": ["r²SCAN single point, 2 runs (16 atoms): 15 s (24 k-points) and 57 s (160 k-points) on 4 vCPUs (Intel Xeon).", "r²SCAN relaxation (16 atoms, 81 k-points, 5 steps): 20 s on 16 vCPUs (Intel Xeon).", "r²SCAN DFPT electron–phonon coupling with its ground state, Boltzmann resistivity and Eliashberg equations, stopped early after an imaginary phonon (16 atoms, 81 k-points, 3-point q-mesh): 5.1 min on 60 vCPUs (Intel Xeon).", "Together these used 5.3 vCPU-hours."]}}